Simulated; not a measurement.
{"reaction": "SnCl2 + CH3C(O)OH → Sn(CH3C(O)O)Cl + HCl", "what": "Protolysis in the gas: the CH3C(O)O of CH3C(O)OH takes the place of Cl on Sn, and that leaves with its H.", "abbreviations": {"CH3C(O)O": "acetate"}, "about": "One reaction of two uncharged molecules in the gas. The first is a precursor for atomic layer or chemical vapour deposition, a fragment of one or the product of its earlier exchanges, and the other a co-reactant, etchant, by-product or radical that it may meet. Such reactions run where doses overlap, and are only analogues of those on a surface. The reaction was listed by rule, so the same pair may react faster in another way, and its molecules may never have been made. Each is taken as a monomer, though some, such as BH3 and many of Al's, dimerise. Formulas show which atoms are joined, and no multiple bonds.", "method": {"program": "PySCF 2.15.1, in Gaussian basis sets with density fitting. Elements beyond Kr have scalar-relativistic core potentials, and lighter ones no relativity.", "search": "The learned potential OrbMol-v2 searched each molecule's shapes, conformers and spins. It sought the path from random guesses with the bonds half made, and by drawing the free molecules together, and followed each saddle down on both sides. Isomers of one complex are taken to interconvert freely.", "structures": "The lowest few forms of each molecule and the lowest path's saddles were relaxed in ωB97X-D3(BJ), in def2-TZVP with def2-SVP on C and H. So were that path's intermediates, and the reactants' complex and the deepest one where the potential binds them by over 34 kJ/mol, in one whole spin. That functional also gave the harmonic vibrations (by finite differences), the dipoles, the Mayer bond orders and the Hirshfeld charges, whose free atoms are spherical, spin-restricted Hartree–Fock ones.", "energies": "Single points on those structures in def2-TZVPD, with no counterpoise correction. ωB97M-V is the main method, and each molecule has the spin that is lowest in it. Open shells are unrestricted, and so is a singlet saddle, pair's complex or molecule with a partly filled d shell, where ωB97X-D3(BJ) finds that lower. Those states were tested for stability only in that functional, from which the others start. The d⁰ molecules of Cr, Ru and Os were tested too, unless a doubt says otherwise, but are taken as open shells only where all four functionals prefer that by 8 kJ/mol or more, since exact exchange favours it. Other singlet molecules are restricted and untested. r²SCAN has no exact exchange, and usually puts barriers too low. Spin–orbit coupling is left out, but for the levels of free O, OH and halogen atoms, which are from separate first-order PBE0 runs in our DFT code.", "CCSD(T)": "On restricted Hartree–Fock orbitals with a frozen core, in def2-TZVPP, plus MP2's change on going to def2-QZVPP. It isn't extrapolated to a complete basis. Transition metals' outer s and p shells, and the d shells of Ga to Br and In to I, are correlated in these valence bases with no counterpoise correction, which overbinds their saddles and complexes (by up to 26 kJ/mol, or 39%, in a few tests in MP2).", "thermal_terms": "Ideal gases at 1 bar, of rigid rotors with unscaled harmonic vibrations, each in one conformer. The entropy of modes under about 100 cm⁻¹ is damped by Grimme's formula. All the methods share these terms.", "rates": "Transition-state theory from the free reactants over each saddle, with Eckart's tunnelling. That is in series with their meeting, as hard spheres 5 Å across, and with the products' parting, by detailed balance with such a meeting (or for a single product, with its falling apart at kT/h). They're forward rates, in the limit of high pressure, with any complex in a steady state. An error of 10 kJ/mol changes one eightfold at 300 °C. The shared entropies' error can be tenfold too, and isn't in the spread."}, "known_errors": ["Against measurements on small molecules, ωB97M-V missed three of our five marks. Its reaction enthalpies are off by 7 kJ/mol on average (8%) in 27 cases with no transition metal, which passed, and by 20 (24%) in 14 with one, which missed. Its 16 rates of abstraction are off threefold on average, which passed. Its 12 other rates are off twentyfold, and their changes between like cases by 106%, which missed. The worst are its only two of transition metals: Ti(NMe2)4 with NH3 is ten million times too slow, for no known reason, and Fe(CO)4 with H2, which changes spin, 20,000 times too fast. Its 20 activation energies are off by 7 kJ/mol (42%), which missed. In that order CCSD(T), which lacks that Ti case, is off by 6%, 16%, elevenfold, eightfold and 21%. Four more cases have no calculated rate. Nearly all the rates are of silanes and germanes, and none is of Mo, W, Ru, Rh or Ir, nor of an exchange between centres, a silylation, an addition to an oxo or a transfer of O.", "In 47 random cases with a rate, most of them small, a separate search from other random starts gave one over ten times higher in 1 (2%), by 300,000 times, and over ten times lower in 2.", "DFT refines only the potential's lowest saddle for a stage, unless that fails. "], "molecules": {"SnCl2": {"spin": "singlet", "reacting_bonds": ["Sn–Cl 2.35 Å, order 1.01"], "charges_e": ["Sn +0.49"], "dipole_D": 3.31, "symmetry_number": 2}, "CH3C(O)OH": {"spin": "singlet", "reacting_bonds": ["H–O 0.97 Å, order 0.95"], "dipole_D": 1.77, "symmetry_number": 1}, "Sn(CH3C(O)O)Cl": {"spin": "singlet", "reacting_bonds": ["Sn–O 2.23 Å, order 0.48; summed over that group's 2 donor atoms, 0.95"], "charges_e": ["Sn +0.48"], "dipole_D": 2.94, "symmetry_number": 1}, "HCl": {"spin": "singlet", "reacting_bonds": ["H–Cl 1.28 Å, order 0.99"], "dipole_D": 1.26, "symmetry_number": 1}}, "reaction_enthalpy_at_298_K_kJ_mol": {"ωB97M-V": -8.3, "PW6B95-D3(BJ)": -2.6, "PBE0-D3(BJ)": 0.3, "r²SCAN-D4": -9.1, "CCSD(T)": -13.2, "range": "13.5 kJ/mol, of values near zero", "signs": "too near zero to tell"}, "of_which_zero_point_kJ_mol": -12.1, "reaction_entropy_at_298_K_J_mol_K": -28.1, "ωB97M-V_reaction_free_energy_at_1_bar_kJ_mol": {"100 °C": 2.5, "200 °C": 5.4, "300 °C": 8.2, "400 °C": 11.0}, "paths": [{"whole_spin": "singlet", "tries": 192, "path": "The lowest found. A lower one may exist.", "stages": [{"saddle_between": "the reactants' complex and the products' complex, by descents in DFT", "imaginary_mode_cm-1": "108i", "enthalpy_over_the_free_reactants_at_298_K_kJ_mol": {"ωB97M-V": -2.9, "PW6B95-D3(BJ)": 1.2, "PBE0-D3(BJ)": -1.6, "r²SCAN-D4": -8.6, "CCSD(T)": -4.6, "range": "9.8 kJ/mol, of values near zero", "signs": "too near zero to tell"}, "of_which_zero_point_kJ_mol": -8.1, "entropy_at_298_K_J_mol_K": -163.1, "parting": ["Sn–Cl 2.99 Å, order 0.26", "H–O 1.71 Å, order 0.06"], "forming": ["Sn–O 2.14 Å, order 0.55; summed over that group's 2 donor atoms, 0.74", "H–Cl 1.31 Å, order 0.88"], "charge_on_the_first_reactants_atoms_e": 0.13, "structure_Å": "Sn 0.00 0.00 0.00; Cl -2.11 -0.98 0.37; Cl -0.78 2.04 2.04; C 2.47 -1.89 2.91; H 3.15 -2.48 2.27; H 3.04 -1.30 3.64; H 1.82 -2.61 3.44; C 1.61 -1.01 2.05; O 0.94 -1.57 1.11; O 1.54 0.23 2.25; H 0.30 1.40 2.43"}], "lowest_complexes_found": [{"what": "the reactants' complex", "enthalpy_over_the_free_reactants_at_298_K_kJ_mol": {"ωB97M-V": -91.1, "PW6B95-D3(BJ)": -84.3, "PBE0-D3(BJ)": -89.9, "r²SCAN-D4": -94.1, "range": "9.8 kJ/mol, 11% of their mean size", "signs": "agree"}, "entropy_at_298_K_J_mol_K": -162.2, "parting": ["Sn–Cl 2.45 Å, order 0.77", "H–O 1.00 Å, order 0.86"], "forming": ["Sn–O 2.28 Å, order 0.32", "H–Cl 2.07 Å, order 0.16"], "charge_on_the_first_reactants_atoms_e": -0.16}]}], "rates": {"°C": [100, 200, 300, 400], "log10_rate_constant_cm3_per_molecule_and_s": {"ωB97M-V": [-14.6, -14.6, -14.6, -14.5], "PW6B95-D3(BJ)": [-15.2, -15.1, -14.9, -14.8], "PBE0-D3(BJ)": [-14.8, -14.8, -14.7, -14.6], "r²SCAN-D4": [-13.8, -14.0, -14.0, -14.1], "CCSD(T)": [-14.4, -14.4, -14.4, -14.4], "range": [1.4, 1.1, 0.9, 0.7]}, "ωB97M-V_log10_chance_per_collision": [-5.1, -5.2, -5.2, -5.2], "ωB97M-V_limited_at_300_°C_by": "a saddle", "ωB97M-V_tunnelling_factor_at_the_highest_saddle": [1.0, 1.0, 1.0, 1.0]}, "run_times": ["search over shapes, conformers and spins, with the learned potential OrbMol-v2, 4 runs (2 to 9 atoms): 10 to 35 s each on 4 vCPUs (AMD EPYC).", "ωB97X-D3(BJ) relaxations and vibrations, and single points in four functionals, in PySCF, 3 runs (2 to 8 atoms): 8 to 142 s each on 4 vCPUs (AMD EPYC).", "ωB97X-D3(BJ) relaxations and vibrations, and single points in four functionals, in PySCF (9 atoms): 313 s on 8 vCPUs (AMD EPYC).", "search for a reaction's path, with the learned potential OrbMol-v2, 2 runs (11 atoms): 220 to 447 s each on 16 vCPUs (AMD EPYC).", "ωB97X-D3(BJ) saddle search and vibrations, and single points in four functionals, in PySCF (11 atoms): 2,370 s on 8 vCPUs (AMD EPYC).", "ωB97X-D3(BJ) relaxation of a complex, its vibrations, and single points in four functionals, in PySCF (11 atoms): 892 s on 8 vCPUs (AMD EPYC).", "CCSD(T) in a triple-zeta basis, and MP2 in that and a quadruple-zeta one, in PySCF, 2 runs (9 to 11 atoms): 510 to 2,251 s each on 16 vCPUs (AMD EPYC).", "CCSD(T) in a triple-zeta basis, and MP2 in that and a quadruple-zeta one, in PySCF, 2 runs (2 to 3 atoms): 4 to 56 s each on 4 vCPUs (AMD EPYC).", "CCSD(T) in a triple-zeta basis, and MP2 in that and a quadruple-zeta one, in PySCF (8 atoms): 94 s on 8 vCPUs (AMD EPYC)."]}